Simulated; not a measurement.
{"formula": "Ag2Hf3OF12", "space_group": "R-3m", "property": "effective masses", "method": {"name": "r²SCAN without spin–orbit coupling or phonons, as the bare bands' conductivity masses, averaged over each edge's carriers at 300 K", "program": "The DFT code and BoltzTraP2 26.3.1", "known_error": "We have no test on bands as narrow as its holes', whose masses depend strongly on the functional, and whose real carriers often hop as small polarons, while in our tests the electrons' masses of 12 semiconductors were 8% off HSE06's."}, "notes": ["A carrier's mass is the harmonic mean over directions.", "The distance to the next band is the least at one k-point, among the states within 0.1 eV of the edge.", "A density-of-states mass gives the effective density of states at 300 K, and can lie under the conductivity mass where a band isn't parabolic.", "Values are capped at 50 mₑ. A heavier mass is only rough, and the interpolation's noise can make it far too light.", "Coordinates of k are in the reciprocal axes of the conventional cell.", "The remaining notes are on the crystal's structure and ground state.", "r²SCAN puts Cu's and Ag's filled d levels too high, so such a compound's gap is typically 1 to 2 eV too narrow, and can close."], "caution": "Some of these results are doubtful; see the notes after them.", "structure": {"cell": {"a": 7.605, "c": 27.001}, "sites": [["Ag", "3a", 0, 0, 0], ["Ag", "3b", 0, 0, 0.5], ["Ag", "6c", 0, 0, 0.134], ["Hf", "18h", 0.1515, 0.8485, 0.2671], ["O", "6c", 0, 0, 0.2833], ["F", "18f", 0.347, 0, 0], ["F", "18h", 0.1119, 0.8881, 0.5877], ["F", "18h", 0.1433, 0.8567, 0.194], ["F", "18h", 0.1606, 0.8394, 0.9185]], "relaxed_in": "r²SCAN", "starting_structure": "a guess, made by putting other elements into another crystal's structure, and relaxing or resizing it with learned potentials"}, "values": {"electron_mass_mₑ": 0.77, "electron_masses_by_direction_mₑ": {"in the ab plane": 0.81, "along c": 0.71}, "electron_density_of_states_mass_mₑ": 0.75, "effective_density_of_conduction_states_at_300_K_per_cm3": 1.6e+19, "conduction_bottom_at": "Γ", "distance_to_the_next_conduction_band_eV": 1.14, "hole_mass_mₑ": 27, "hole_masses_by_direction_mₑ": {"in the ab plane": 19, "along c": "over 50"}, "hole_density_of_states_mass_mₑ": 23, "effective_density_of_valence_states_at_300_K_per_cm3": 2.8e+21, "valence_top_at": "zone-boundary point k = (0, 0.5, 1)", "distance_to_the_next_valence_band_eV": 0.0}, "ground_state": {"method": "r²SCAN", "program": "dft", "energy_above_hull_meV_per_atom": 0, "magnetic_order": "none"}, "notes_on_the_results": {"notes": ["Holes, whose edge lies at the zone-boundary point k = (0, 0.5, 1): 18.7 mₑ in the ab plane and 330 along c, with a harmonic mean of 27.2. Their density-of-states mass, with all bands and valleys, is 23.0 mₑ. At the edge's own wavevector, the next band lies 0.10 eV lower. Among the states within 0.1 eV of the edge, that vertical distance falls to zero.", "A check of the slopes at some points suggests that the interpolation makes the holes about 13% too heavy."]}, "run_times": {"this_property": ["r²SCAN single point with band energies, 5 runs (36 atoms, 25 k-points): from 11 s (bands at 28 k-points) to 93 s (bands at 320 k-points) on 16 vCPUs (AMD EPYC), summing to 3.6 min.", "BoltzTraP2, band interpolation and Boltzmann transport (36 atoms, 7 bands, 155 irreducible k-points): 4 s on 4 vCPUs (AMD EPYC).", "Together these used 58 vCPU-minutes."]}}